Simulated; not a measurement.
{"material": "P6₃/mmc AuSn(0001) on P-3m1 SbTe(0001)", "family": "metals on semiconductors and insulators", "design": {"substrate": "SbTe", "film": "AuSn", "fit": 1}, "method": "Our DFT code. r²SCAN+rVV10 with PAW at 480 eV and a dipole correction, on two stoichiometric slabs that meet at one interface, in vacuum. A metal's slab is about 12 Å thick, and another's about 18 to 22 Å, or less in the densest crystals. The learned potential PET-MAD, with D3, thins the strained film, relaxes each slab's far face, and searches the placings of a few stored endings. It moves a magnetic metal, and some other magnets, only as a whole, and those thin as a usual metal does. For up to three pairs of endings, DFT then relaxes up to 6 Å on each side of the interface, with the rest of the film rigid, and the same atoms of each slab alone. The values are those of the pair with the highest work of separation less the cost of its two cuts, which is the potential's less what the bare slabs gain in DFT. Band edges are the unstrained bulk crystals' in HSE06, plus spin–orbit shifts from r²SCAN in VASP where an element is as heavy as Cu (in a magnet, only with Se, Br, Te or I). They are lined up by the atoms' potentials in each slab's middle, and followed to the interface along any field there. Where a metal's carriers enter r²SCAN's own bands, they are read just behind the relaxed atoms. The crystals were relaxed once beforehand in VASP's r²SCAN+rVV10, and PET-MAD ranked their faces.", "check_against_measurements": {"summary": "The barriers were compared with published measurements on 249 pairs, whatever face was measured and with a pair's two barriers related by its measured gap, and were 0.45 eV off for electrons and 0.53 for holes (root mean square), with the largest misses on wide gaps. Their differences between two substrates under one metal beat predicting none, though for electrons only narrowly without the gaps of over 5 eV, but those between two metals on one substrate didn't: they were 0.44 eV off against 0.38, though 70% of those measured at 0.2 eV or more had the right sign. The works were compared with those of 62 pairs, mostly from liquid drops on ceramics or glass and then raised by 28% (the median by which the solid metals' calculated surface energies exceed their liquids' measured surface tensions), and were 0.76 J/m² too high on average, most of all on nitrides, SiC and diamond, and their differences were worse than predicting none (1.04 against 0.54 J/m²). The dipole is unchecked. Where two metals' barriers were calculated to differ by 0.65 eV or more, the measured difference was typically a third of that, so a ranking of metals is the calculation's, and may not hold in real contacts. The 25 electron barriers that were calculated at 0.6 eV or less, with 1.5 eV or more for holes, were 0.5 eV too low on average. About a fifth of the library was added after this comparison: most of its magnets, ordered alloys and semimetals, every crystal of over 24 atoms, and those with Pr, Nd or a noble gas. Eleven electron barriers with those metals, seven of them Cr's, were then 0.77 eV off, or 0.43 without Cr on BN, which was 2.2 eV too low. Three more were stopped unfinished.", "properties": {"electron barrier": {"bar": "missed, with an error in a change of substrate of 0.63 eV, against a bar of 0.40 and 1.31 for predicting no change", "least_change_taken_as_resolved": "0.65 eV"}, "hole barrier": {"bar": "missed, with an error in a change of substrate of 0.80 eV, against a bar of 0.40 and 1.71 for predicting no change", "least_change_taken_as_resolved": "0.8 eV"}}, "failed": {"a barrier's change between two metals on one substrate": "an error of 0.44 eV, against a bar of 0.40 and 0.38 for predicting no change", "work of separation": "an error in a change of 1.04 J/m², against a bar of 0.45 and 0.54 for predicting no change"}}, "known_limit": "Against measurements of liquid metals on crystals with a gap, this method's works of separation did worse than predicting no change. They are those of ideal, clean faces, and can be many times the measured ones, above all on diamond, SiC and nitrides.", "no_result": "The band edges of bulk SbTe couldn't be calculated, so no DFT was run on the interface. The electrons did not reach self-consistency.", "run_times": ["structure search with the learned potential PET-MAD and D3 (22 atoms): 107 s on 16 vCPUs (Intel Xeon).", "r²SCAN+rVV10 potentials and edges of a bulk crystal in our DFT code (12 atoms): 6 s on 16 vCPUs (AMD EPYC).", "HSE06 band edges of a bulk crystal in our DFT code (12 atoms): 38 s on 16 vCPUs (AMD EPYC).", "a step, with no result: 763 s on 16 vCPUs (AMD EPYC)."]}